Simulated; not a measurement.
{"formula": "Y2Mg3Cu9", "space_group": "C222", "property": "orbital make-up of the electronic states", "method": {"name": "r²SCAN, with Löwdin's projections of the states", "program": "our DFT code", "known_error": "In our tests on 61 crystals, our DFT code and VASP agreed within 0.05 eV on a centre and 1 point on a share nine times in ten, but another choice of orbitals often changes a share by 10 to 60% of itself, and typically moves a centre by 0.1 eV, or by 0.3 for an early metal's d and 0.7 for a metal's p."}, "notes": ["Our DFT code projects the states on free atoms' orbitals, made orthogonal by Löwdin's method, and our own script averages over energy, so counts and shares are approximate.", "A shell's centre is the mean energy of the middle 80% of its filled states, over all its element's atoms, and its marks are the means around their 10% and 90% points. Its count includes its share of the bonds, so a formally empty shell has one too.", "Energies are from the Fermi level, and states are counted down to −12 eV, or −17 for Y 4d. A shell may have gaps between its marks, so its centre is a mean and needn't be a level. Weight in a distant band can pull a mark far out, and the centre too.", "Densities of states are of both spins, and are converged to about 5%, except beside narrow peaks and in dips. Those at the Fermi level are averaged over about 0.1 eV, so beside a steep edge they take in its tail.", "The d shell of Y is wide enough to take in part of the neighbours' states, so its weight in the filled states and at the Fermi level can be too high."], "caution": "Some of these results are doubtful; see the notes after them.", "structure": {"cell": {"a": 5.133, "b": 9.226, "c": 9.21}, "sites": [["Y", "4k", 0.25, 0.25, 0.7476], ["Mg", "2a", 0, 0, 0], ["Mg", "2b", 0, 0.5, 0], ["Mg", "2c", 0.5, 0, 0.5], ["Cu", "2d", 0, 0, 0.5], ["Cu", "4k", 0.25, 0.25, 0.066], ["Cu", "4k", 0.25, 0.25, 0.4403], ["Cu", "8l", 0.2646, 0.4374, 0.2559]], "relaxed_in": "r²SCAN", "starting_structure": "a guess, made by putting other elements into a known structure and scaling its cell"}, "values": {"filled_shells": {"Y 4d": {"electrons_per_atom": 2.5, "centre_eV": -2.44, "lower_mark_eV": -5.0, "upper_mark_eV": -0.3}, "Cu 3d": {"electrons_per_atom": 9.8, "centre_eV": -3.12, "lower_mark_eV": -4.0, "upper_mark_eV": -2.2}}, "states_at_the_fermi_level_per_eV_per_atom": 0.47, "mean_states_per_eV_per_atom_in_ranges_from_the_fermi_level": {"−1.5 to 0 eV": 0.39, "−0.3 to 0 eV": 0.37, "0 to 0.3 eV": 0.51, "0 to 1.5 eV": 0.36}, "shares_at_the_fermi_level_percent": {"Y 4d": 33, "Cu 3d": 11, "the rest": 56}, "states_at_the_fermi_level_per_eV_per_atom_of_its_element": {"Y 4d": 1.08, "Cu 3d": 0.083}}, "ground_state": {"method": "r²SCAN", "program": "our DFT code", "energy_above_hull_meV_per_atom": 67, "magnetic_order": "none"}, "notes_on_the_results": {"notes": ["Within 1.5 eV of the Fermi level the density of states, per eV and atom and averaged over about 0.1 eV, is highest (0.54) at +0.10 eV. Within 1.5 eV of the Fermi level it is lowest (0.25) at +1.25 eV.", "The rest of the states lies in shells that aren't named, such as most elements' outer s, or in no orbital, as between the atoms. At the Fermi level it is so large that the named shells are a poor description. Most metals' empty p shells aren't projected on, so their neighbours' counts and shares take in part of that weight."]}, "run_times": {"this_property": ["Our DFT code, r²SCAN single point with density of states (14 atoms, 256 k-points, 1,575-point k-mesh for the density of states): 2.3 min on 16 vCPUs (Intel Xeon)."]}}